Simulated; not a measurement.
{"what": "One Ar atom of 25 eV hits β-Si₃N₄(0001) with 6.0 Si–H and 6.0 NH per nm², along the normal, as an ion from a plasma would", "aimed_at": "point 1 of an evenly scattered sequence", "series": "Other records change one of the energy, the projectile, the angle, the aim and the surface.", "method": "Born–Oppenheimer dynamics on r²SCAN forces from plane-wave PAW DFT in VASP, at a cutoff of 400 eV, with the PAW files Si_GW, N_GW_new, H_GW and Ar_GW, the Γ point, Gaussian smearing of 0.08 eV and no dipole correction. Our script moved the atoms by velocity Verlet, with a varying time step. The slab was relaxed in r²SCAN, to forces of 0.04 eV/Å, and starts at rest, with no thermal or zero-point motion. The Ar arrives as a neutral atom with 25 eV far from the surface, and stands for an ion that has been neutralised on its way in. The atoms at the slab's back are on weak springs, with friction and a mass of at least 16 daltons, so that they take up the shock as a deep solid would. Atoms over 4.9 Å to the side of the first contact have a weaker friction, which takes up what would have spread sideways, unless the projectile has touched them or they're off their sites. Spin-polarised states are tried as atoms come loose. They're also tried every 70 steps while a bond is broken. If a trial's state is lower, and the atom or group that gains the moment is loose, that gets the difference back as motion, having been pulled back by too high a state. Otherwise the difference is lost. Whatever comes clear of the slab is taken out of the cell, and its energy is corrected for the rest of its way by calculating it and the slab apart. The run ends 60 fs after the last atom had 1 eV or was on its way out, or at a limit of time or steps. It goes on for up to 510 fs after the hardest collision while a halogen, or a projectile heavier than He, is driven in and most of the energy is potential, since it may then rebound. If a bond has changed, an atom other than H is over 2 Å from its place, or the slab has gained or lost an atom, it's then relaxed with its back held, which is a sudden quench.", "surface": "The slab was cut from the bulk crystal, with five atomic planes. Its lowest layers are held at the bulk's places, and their cut bonds are capped with H. Its top was annealed with the learned potential PET-MAD-S 1.6, and r²SCAN+rVV10 then chose among several forms. The crystal's own narrow channels run straight through the slab, to its held back. The cell is Si₄₅N₆₀H₃₆, over 150 Å², and 8.2 Å thick. Here only 60 atoms count as its back, and the rest are free.", "known_errors": "This is one trajectory, and no yield or mean. The first collision changes smoothly with the aim and the energy, but what leaves and what damage stays can change wholly with a shift of a few tenths of an Å, as a real surface's vibrations would bring. The surface is undamaged, where one under a plasma is soon disordered. The electrons stay in their ground state, so an ion's neutralisation energy and any heating of the electrons are left out. Along the part of its path that lies no more than 1 Å outside the slab, Lindhard and Scharff's formula puts the projectile's loss to them at 1.1 eV (4% of its energy), which is only a rough guide for so slow an atom, and ignores the slab's gap, which should lessen it. The usual cells' sizes and frictions were tested with the learned potential NEP89 and a ZBL repulsion, on 780 impacts of Ar at 25 to 75 eV on 13 surfaces, against cells of about 800 to 1,500 atoms, which for the amorphous ones were wider but no deeper. The projectile's fate was the same in 97%, and the energy that it kept differed by a mean 0.4% of the impact's. Where either cell lost an atom off its top, both lost as many in about 70%. The counts of broken bonds differed by 28% of their mean. This sort of impact hasn't been checked against measurements.", "doubts": ["Some of these results are doubtful; see the notes after them."], "depths": "Depths count down from the host's top, which is the highest atom of its own elements in the slab at rest, outside any loose molecule, and are negative above that. Bonds are judged by distance.", "first_atoms_near_the_line_of_flight_in_r²SCAN": [{"atom": "H", "depth_Å": -0.64, "off_the_line_by_Å": 0.1, "bonded_to": "1 N", "its_shortest_bond_Å": 1.02, "Bader_charge_e": 0.48}, {"atom": "N", "depth_Å": 0.21, "off_the_line_by_Å": 0.53, "bonded_to": "2 Si and 1 H", "its_shortest_bond_Å": 1.02, "Bader_charge_e": -2.01}, {"atom": "Si", "depth_Å": 1.59, "off_the_line_by_Å": 0.72, "bonded_to": "4 N", "its_shortest_bond_Å": 1.72, "Bader_charge_e": 3.09}, {"atom": "N", "depth_Å": 1.47, "off_the_line_by_Å": 1.99, "bonded_to": "3 Si", "its_shortest_bond_Å": 1.74, "Bader_charge_e": -2.31}], "outcome_in_r²SCAN": "The Ar is reflected, and keeps 4.36 eV (17.5% of its energy). Nothing else leaves within 290 fs. No bond is left broken or new.", "the_trajectory_in_r²SCAN": {"fs": 290, "steps": 400, "the_projectile's_greatest_depth_Å": -0.02, "its_closest_approaches_Å": {"H": 1.43, "N": 1.83, "Si": 2.45}, "what_came_clear": [{"what": "Ar", "through": "the top", "clear_after_fs": 175, "kinetic_energy_far_away_eV": 4.36, "degrees_from_the_normal": 21, "turned_by_degrees": 159, "cost_of_the_rest_of_its_way_when_taken_out_eV": 0.02}], "greatest_kinetic_energy_of_one_of_the_slab's_atoms_eV": {"Si": {"in_the_trajectory": 1.65, "from_a_head-on_collision_of_two_free_atoms": 24.24}, "N": {"in_the_trajectory": 5.08, "from_a_head-on_collision_of_two_free_atoms": 19.22}, "H": {"in_the_trajectory": 3.11, "from_a_head-on_collision_of_two_free_atoms": 2.4}}, "where_the_energy_is_at_the_end_eV": {"the_motion_of_all_that_left": 4.36, "the_motion_of_all_that_stayed": 3.64, "potential_energy": 5.16, "taken_up_by_friction": 12.21, "lost_by_the_total's_error": -0.37}, "some_steps": {"columns": ["fs", "the projectile's depth, Å", "its kinetic energy, eV", "its nearest atom, Å", "the slab's kinetic energy, eV", "the potential energy, eV"], "rows": [[1.2, -3.58, 25.03, "H 2.94", 0.0, -0.03], [7.1, -2.93, 24.95, "H 2.30", 0.0, 0.04], [13.0, -2.29, 23.97, "H 1.70", 0.04, 0.97], [19.8, -1.59, 17.63, "H 1.48", 1.96, 5.38], [26.2, -1.09, 9.62, "H 1.82", 4.86, 10.5], [28.6, -0.93, 7.24, "H 1.81", 6.65, 11.09], [42.2, -0.38, 2.98, "N 2.50", 6.67, 15.22], [63.5, -0.02, 1.04, "N 2.20", 6.47, 15.75], [101.6, -0.78, 2.98, "H 2.23", 6.97, 11.18], [130.4, -1.86, 4.1, "H 2.28", 7.88, 7.71], [143.7, -2.41, 4.3, "H 2.40", 7.65, 6.96], [170.3, -3.55, 4.38, "H 3.24", 6.22, 6.77], [210.8, null, null, null, 5.55, 5.69], [251.0, null, null, null, 5.8, 4.06]]}}, "the_hardest_collision": {"about": "The step with the greatest force on the projectile, before anything had left. Its potential energy counts from the slab at rest and the projectile far away, and is a single point in each method on r²SCAN's structures.", "fs": 26.2, "depth_Å": -1.09, "nearest_atom": "H", "distance_Å": 1.82, "r²SCAN_force_eV_per_Å": 17.7, "the_projectile's_kinetic_energy_eV": 9.62, "potential_energy_eV": {"r²SCAN": 10.5, "r²SCAN+rVV10": 10.33, "PBEsol": 9.8, "RPBE": 10.87}, "the_methods'_spread": "1.07 eV, which is 4% of the impact's energy"}, "tests": [{"test": "The whole impact again in PBEsol, on the slab relaxed in that at the same lattice", "outcome": "The Ar is reflected, and keeps 4.86 eV (19.5% of its energy). Nothing else leaves within 282 fs. No bond is left broken or new.", "the_projectile's_greatest_depth_Å": 0.12, "the_fastest_recoil_eV": 5.5}, {"test": "The whole impact again in RPBE, on the slab relaxed in that at the same lattice", "outcome": "The Ar is reflected, and keeps 4.54 eV (18.2% of its energy). Nothing else leaves within 234 fs. No bond is left broken or new.", "the_projectile's_greatest_depth_Å": 0.07, "the_fastest_recoil_eV": 5.34}], "starting_structure": {"about": "36 atoms at and beneath the first contact, relaxed in r²SCAN. All places are in Cartesian Å, with x and y from the aim, and z from the host's top. The line of flight crosses x = y = 0 at z = 3.01.", "cell": [[-6.579, 11.395, 0.0], [-13.158, 0.0, 0.0], [0.0, 0.0, 22.2]], "r²SCAN_gap_on_these_k-points_eV": 4.53, "atoms": ["H -0.62 2.31 1.01", "H 1.74 -1.84 1.01", "H -2.42 -1.52 1.01", "H 4.16 2.28 1.01", "H 0.00 0.10 0.64", "H 3.35 -0.20 0.64", "H 1.93 2.85 0.64", "H -4.65 -0.95 0.64", "N -0.43 -2.88 0.00", "N -0.43 4.71 0.00", "Si -1.50 -1.53 -0.15", "Si 1.27 -2.63 -0.15", "Si -1.06 3.11 -0.15", "Si -1.06 -4.48 -0.15", "N -0.51 -0.14 -0.21", "N 3.81 -0.52 -0.21", "N 1.98 3.41 -0.21", "N -2.77 3.28 -0.21", "N -4.60 -0.39 -0.21", "N 1.98 -4.19 -0.21", "N 1.76 0.92 -1.47", "Si 0.04 0.72 -1.59", "Si 2.80 -0.48 -1.59", "Si 2.45 2.51 -1.59", "Si -4.12 -1.29 -1.59", "N -0.64 2.31 -1.62", "N 1.76 -1.86 -1.62", "N -2.41 -1.50 -1.62", "N -0.43 -2.88 -3.05", "N -0.44 -0.09 -3.05", "N 3.74 -0.49 -3.05", "Si -1.46 -1.50 -3.06", "Si 1.29 -2.68 -3.06", "Si -1.11 3.13 -3.06", "Si 0.05 0.70 -4.51", "N 1.76 0.92 -4.51"]}, "notes_on_the_results": {"doubts": ["The run reached its limit of steps at 290 fs, so more might yet have happened."]}, "run_times": ["r²SCAN relaxation in VASP (141 atoms): 393 s on 32 vCPUs (AMD EPYC).", "single points of a free atom or molecule in VASP, in several spin states (r²SCAN) (1 atoms): 32 s on 16 vCPUs (AMD EPYC).", "a leg of a r²SCAN trajectory in VASP, 2 runs (142 atoms): 7,183 to 7,255 s each on 32 vCPUs (AMD EPYC, Intel Xeon).", "single points in VASP (r²SCAN, r²SCAN+rVV10, PBEsol, RPBE), 2 runs (141 to 142 atoms): 236 to 269 s each on 32 vCPUs (Intel Xeon).", "single points of a free atom or molecule in VASP, in several spin states (r²SCAN, r²SCAN+rVV10, PBEsol, RPBE) (1 atoms): 54 s on 16 vCPUs (AMD EPYC).", "r²SCAN single point in VASP, with Bader's charges by critic2 (141 atoms): 207 s on 32 vCPUs (Intel Xeon).", "PBEsol relaxation in VASP (141 atoms): 1,098 s on 32 vCPUs (AMD EPYC).", "single points of a free atom or molecule in VASP, in several spin states (PBEsol) (1 atoms): 13 s on 16 vCPUs (AMD EPYC).", "a leg of a PBEsol trajectory in VASP (142 atoms): 3,096 s on 32 vCPUs (Intel Xeon).", "RPBE relaxation in VASP (141 atoms): 351 s on 32 vCPUs (Intel Xeon).", "single points of a free atom or molecule in VASP, in several spin states (RPBE) (1 atoms): 24 s on 16 vCPUs (AMD EPYC).", "a leg of a RPBE trajectory in VASP (142 atoms): 4,755 s on 32 vCPUs (AMD EPYC)."]}